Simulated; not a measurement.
{"material": "P4/nmm SmSF(001) on F-43m ZnSe(110)", "family": "junctions of semiconductors and insulators", "design": {"substrate": "ZnSe", "film": "SmSF", "fit": 1}, "method": "One abrupt interface between two stoichiometric slabs in vacuum, at 0 K, with the film strained to the substrate. Indices are on the axes of each space group's standard setting. Each crystal was relaxed beforehand in r²SCAN+rVV10 in VASP. The learned potential PET-MAD ranked its faces and endings, and with D3 chose the arrangement, and but for magnetic metals and some other magnets set the film's thinning and inner displacements and each slab's far face, which DFT holds as they are. r²SCAN+rVV10 in our DFT code (PAW, 480 eV, dipole correction) relaxed up to 6 Å on each side of the interface, and the same atoms of each slab alone, for up to three pairs of endings. The values are those of the pair with the highest work of separation less the cost of its two cuts, which is the potential's less what the bare slabs gain in DFT. Band edges are those of the unstrained bulk crystals in HSE06, plus any spin–orbit shift from r²SCAN in VASP, lined up by the atoms' potentials in each slab's middle, and followed to the interface along any field there.", "check_against_measurements": {"summary": "The valence offsets were compared with published measurements on 103 pairs, whatever face was measured, and the conduction offsets on 40, many of them derived from measured gaps. They were 0.91 and 0.93 eV off (root mean square). Half of the valence offsets were within 0.38 eV, but 19 missed by over 1 eV, and the worst by 3.9 eV. Sorted afterwards, those with a face that is said to be made neutral by a partly filled plane, or with a warning of a field, did no better than predicting no change, and those with a gap of over 6 eV were about 1.2 eV off. The work and the dipole are unchecked. About a fifth of the library was added after this comparison: most of its magnets, ordered alloys and semimetals, every crystal of over 24 atoms, and those with Pr, Nd or a noble gas.", "properties": {"valence offset": {"bar": "missed, with a mean error in a change of 0.92 eV, against a bar of 0.35 and 1.76 for predicting no change", "least_change_taken_as_resolved": "0.95 eV"}, "conduction offset": {"bar": "missed, with a mean error in a change of 0.70 eV, against a bar of 0.35 and 1.42 for predicting no change", "least_change_taken_as_resolved": "0.95 eV"}}}, "known_limit": "Where our DFT code holds a lanthanide's 4f shell in the core, it uses pslibrary's PAW files with an added f projector. That projector was set by agreement with VASP, so a repeat in VASP isn't wholly independent. Our DFT code often warns that a k-mesh, which is shifted off Γ, lacks the crystal's symmetry. For 107 bulk crystals with that warning, the HSE06 gaps were within 0.1 eV of VASP's. Its effect on the slabs is untested.", "warnings": ["The 4f electrons of Sm are held in the core, as for a trivalent atom, by pslibrary's PAW files with an added f projector that was set by agreement with VASP.", "Nothing tests how far the two crystals would react in time, or whether this interface could be grown. Other faces, endings or oxygen contents can give very different values."], "substrate": {"formula": "ZnSe", "space_group": "F-43m", "lattice_lengths_A": [5.645, 5.645, 5.645], "face": "(110)", "cells_in_the_ending": 1, "outer_planes_before_relaxing": "ZnSe, ZnSe at 2.0 Å", "on_the_relaxed_bare_face": "each element's outermost atom lies at a depth of 0.0 Å for Se and 0.6 Å for Zn", "hse06_gap_eV": 2.34, "r2scan_rvv10_gap_without_spin_orbit_coupling_eV": 1.87, "spin_orbit_coupling_included": true, "bare_ionisation_energy_eV": 6.18, "bare_electron_affinity_eV": 3.84}, "film": {"formula": "SmSF", "space_group": "P4/nmm", "lattice_lengths_A": [3.866, 3.866, 6.854], "face": "(001)", "cells_in_the_ending": 1, "outer_planes_before_relaxing": "S, Sm at 0.9 Å, F₂ at 2.4 Å", "on_the_relaxed_bare_face": "each element's outermost atom lies at a depth of 0.0 Å for S, 0.9 Å for Sm and 2.5 Å for F", "note": "The lattice lengths are the unstrained crystal's, and the bare levels the strained film's.", "hse06_gap_eV": 2.04, "r2scan_rvv10_gap_without_spin_orbit_coupling_eV": 1.6, "spin_orbit_coupling_included": true, "bare_ionisation_energy_eV": 7.11, "bare_electron_affinity_eV": 5.07}, "fit": "3 cells of SmSF(001) on 2 of ZnSe(110), with [100] along [1-10], in 45.1 Å² and 94 atoms; the film is strained by +3.2% and −2.7% in the plane and +0.0% along its normal", "values": {"valence_offset_eV": -1.2, "conduction_offset_eV": -1.51, "work_of_separation_J_per_m2": 0.66, "shortest_distance_across_A": 2.42, "interface_dipole_eV": -0.27, "alignment": "staggered (type II), with the lower conduction edge in SmSF and the higher valence edge in ZnSe"}, "standard_errors": {}, "definitions": {"valence_offset_eV": "The film's valence edge less the substrate's.", "conduction_offset_eV": "The film's conduction edge less the substrate's.", "work_of_separation_J_per_m2": "The energy to part the interface into two relaxed slabs, with the film still strained.", "shortest_distance_across_A": "The shortest distance between an atom of the substrate and one of the film.", "interface_dipole_eV": "How far joining raises the film's levels against the substrate's, from where a common vacuum level puts them."}, "search": ["the learned potential PET-MAD, with D3's dispersion, relaxed 32 placings, and has a work of separation of 0.76 J/m² for this one", "ZnSe ends, before relaxing and in one cell of its face, in ZnSe, ZnSe at 2.0 Å", "SmSF ends, before relaxing and in one cell of its face, in S, Sm at 0.9 Å, F₂ at 2.4 Å", "the potential has no spin, and was given Y in place of Sm"], "other_endings": [], "bonding": "shortest distance across 2.42 Å (S–Zn, the film's atom first); contacts within 1.17 times their covalent radii and 0.7 Å of both atoms' shortest: S–Zn 4.4 per nm² at 2.42–2.43 Å, Sm–Se 4.4 per nm² at 3.02–3.09 Å", "structure": {"cell_A": [[3.991, 0.0, 0.0], [0.0, 11.289, 0.0], [0.0, 0.0, 51.84]], "symbols": "Zn Se Zn Se Zn Se Zn Se Zn Se Zn Se Zn Se Zn Se Zn Se Zn Se Zn Se Zn Se Zn Se Zn Se Zn Se Zn Se Zn Se Zn Se Zn Se Zn Se S Sm F F Sm S S Sm F F Sm S S Sm F F Sm S S Sm F F Sm S S Sm F F Sm S S Sm F F Sm S S Sm F F Sm S S Sm F F Sm S S Sm F F Sm S", "substrate_atoms": 40, "positions_from_the_learned_potential_A": [[1.99, 3.24, 7.27], [3.99, 4.36, 6.63], [0.0, 11.28, 8.7], [2.0, 1.41, 8.8], [2.0, 2.83, 10.8], [0.0, 4.25, 10.76], [0.0, 0.0, 12.77], [2.0, 1.41, 12.77], [2.0, 2.82, 14.77], [0.0, 4.23, 14.77], [0.0, 0.0, 16.76], [2.0, 1.41, 16.76], [2.0, 2.82, 18.76], [0.0, 4.23, 18.76], [0.01, 11.18, 20.83], [2.0, 1.29, 20.69], [2.0, 2.87, 22.5], [0.0, 4.19, 22.47], [0.01, 0.45, 24.6], [2.01, 1.82, 24.65], [1.99, 8.88, 7.27], [3.99, 10.0, 6.63], [0.0, 5.63, 8.7], [2.0, 7.05, 8.8], [2.0, 8.48, 10.8], [0.0, 9.9, 10.76], [0.0, 5.64, 12.77], [2.0, 7.06, 12.77], [2.0, 8.47, 14.77], [0.0, 9.88, 14.77], [0.0, 5.64, 16.76], [2.0, 7.06, 16.76], [2.0, 8.47, 18.76], [0.0, 9.88, 18.76], [0.0, 5.78, 20.67], [2.0, 7.17, 20.82], [2.0, 8.45, 22.99], [0.01, 9.91, 22.97], [0.01, 5.36, 24.55], [2.0, 6.7, 24.72], [2.01, 9.98, 45.21], [0.02, 8.1, 44.29], [0.02, 9.98, 42.82], [2.01, 8.1, 42.74], [2.0, 9.98, 41.25], [0.01, 8.1, 40.46], [2.0, 9.98, 38.43], [0.01, 8.1, 37.58], [0.01, 9.98, 36.06], [2.0, 8.1, 35.97], [2.0, 9.98, 34.45], [0.01, 8.1, 33.6], [2.0, 9.98, 31.58], [0.01, 8.07, 30.81], [0.01, 10.0, 29.41], [2.01, 8.06, 29.3], [2.0, 9.93, 27.96], [0.01, 8.23, 27.0], [2.01, 6.22, 45.21], [0.02, 4.33, 44.29], [0.02, 6.22, 42.82], [2.01, 4.34, 42.74], [2.0, 6.22, 41.25], [0.01, 4.34, 40.46], [2.0, 6.22, 38.43], [0.01, 4.34, 37.58], [0.01, 6.22, 36.06], [2.0, 4.34, 35.97], [2.0, 6.22, 34.45], [0.01, 4.34, 33.6], [2.0, 6.22, 31.58], [0.01, 4.34, 30.74], [0.01, 6.18, 29.26], [2.01, 4.33, 29.1], [2.0, 6.31, 27.64], [0.01, 4.33, 26.71], [2.01, 2.46, 45.21], [0.02, 0.57, 44.29], [0.02, 2.46, 42.82], [2.01, 0.58, 42.74], [2.0, 2.46, 41.25], [0.01, 0.57, 40.46], [2.0, 2.46, 38.43], [0.01, 0.57, 37.58], [0.01, 2.46, 36.06], [2.0, 0.57, 35.97], [2.0, 2.46, 34.45], [0.01, 0.57, 33.6], [2.0, 2.46, 31.58], [0.01, 0.6, 30.81], [0.01, 2.49, 29.2], [2.0, 0.63, 29.23], [2.02, 2.45, 27.61], [0.01, 0.39, 26.97]], "relaxed_positions_A": [[1.99, 3.24, 7.27], [3.99, 4.36, 6.63], [0.0, 11.28, 8.7], [2.0, 1.41, 8.8], [2.0, 2.83, 10.8], [0.0, 4.25, 10.76], [0.0, 0.0, 12.77], [2.0, 1.41, 12.77], [2.0, 2.82, 14.77], [0.0, 4.23, 14.77], [0.0, 0.0, 16.76], [2.0, 1.41, 16.76], [2.0, 2.82, 18.76], [0.0, 4.23, 18.76], [0.0, 11.17, 20.84], [2.0, 1.29, 20.69], [2.0, 2.87, 22.5], [0.0, 4.19, 22.48], [0.0, 0.46, 24.59], [2.0, 1.82, 24.65], [1.99, 8.88, 7.27], [3.99, 10.0, 6.63], [0.0, 5.63, 8.7], [2.0, 7.05, 8.8], [2.0, 8.48, 10.8], [0.0, 9.9, 10.76], [0.0, 5.64, 12.77], [2.0, 7.06, 12.77], [2.0, 8.47, 14.77], [0.0, 9.88, 14.77], [0.0, 5.64, 16.76], [2.0, 7.06, 16.76], [2.0, 8.47, 18.76], [0.0, 9.88, 18.76], [0.0, 5.78, 20.67], [2.0, 7.17, 20.82], [2.0, 8.44, 22.98], [0.0, 9.9, 22.98], [0.0, 5.38, 24.56], [2.0, 6.72, 24.73], [2.01, 9.98, 45.4], [0.02, 8.09, 44.48], [0.02, 9.98, 43.01], [2.01, 8.1, 42.93], [2.0, 9.98, 41.44], [0.01, 8.1, 40.65], [2.0, 9.98, 38.63], [0.01, 8.09, 37.77], [0.01, 9.98, 36.25], [2.0, 8.1, 36.17], [2.0, 9.98, 34.64], [0.01, 8.1, 33.79], [2.0, 9.98, 31.77], [0.01, 8.07, 30.94], [0.01, 10.0, 29.51], [2.0, 8.04, 29.43], [2.0, 9.93, 28.02], [0.01, 8.22, 27.06], [2.01, 6.21, 45.4], [0.02, 4.33, 44.48], [0.02, 6.21, 43.01], [2.01, 4.33, 42.93], [2.0, 6.21, 41.44], [0.01, 4.33, 40.65], [2.0, 6.21, 38.63], [0.01, 4.33, 37.77], [0.01, 6.21, 36.25], [2.0, 4.33, 36.17], [2.0, 6.21, 34.64], [0.01, 4.33, 33.79], [2.0, 6.21, 31.77], [0.01, 4.33, 30.87], [0.01, 6.18, 29.35], [2.0, 4.32, 29.23], [2.0, 6.29, 27.72], [0.01, 4.33, 26.75], [2.01, 2.45, 45.4], [0.02, 0.56, 44.48], [0.02, 2.45, 43.01], [2.01, 0.57, 42.93], [2.0, 2.45, 41.44], [0.01, 0.57, 40.65], [2.0, 2.45, 38.63], [0.01, 0.57, 37.77], [0.01, 2.45, 36.25], [2.0, 0.57, 36.17], [2.0, 2.45, 34.64], [0.01, 0.57, 33.79], [2.0, 2.45, 31.77], [0.01, 0.6, 30.94], [0.01, 2.48, 29.3], [2.0, 0.63, 29.36], [2.0, 2.44, 27.68], [0.01, 0.41, 27.01]], "largest_force_eV_per_A": 0.019}, "run_times": ["structure search with the learned potential PET-MAD and D3 (94 atoms): 125 s on 16 vCPUs (AMD EPYC).", "r²SCAN+rVV10 potentials and edges of a bulk crystal in our DFT code, 2 runs (2 to 6 atoms): 4 to 5 s each on 16 vCPUs (AMD EPYC, Intel Xeon).", "HSE06 band edges of a bulk crystal in our DFT code (2 atoms): 6 s on 16 vCPUs (AMD EPYC).", "HSE06 band edges of a bulk crystal in our DFT code (6 atoms): 72 s on 16 vCPUs (Intel Xeon).", "r²SCAN+rVV10 relaxation of a slab in our DFT code, 3 runs (40 to 94 atoms): 22 to 442 s each on 16 vCPUs (AMD EPYC, Intel Xeon).", "r²SCAN+rVV10 single point of a slab in our DFT code, 3 runs (40 to 94 atoms): 20 to 149 s each on 16 vCPUs (AMD EPYC)."]}